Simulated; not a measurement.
{"formula": "Ta6Mo5Pd", "space_group": "Immm", "property": "plasma frequency and Fermi velocity", "method": {"name": "r²SCAN", "program": "The DFT code and BoltzTraP2 26.3.1", "known_error": "In our tests on 28 metals, its plasma frequencies missed the measured ones by 13% in the median and were mostly too high, most of all in the magnets Fe and FeSn, at 1.7 and 2.6 times the measured."}, "notes": ["BoltzTraP2 interpolated the bands from 1178 irreducible k-points. The sums over the Fermi surface are at 300 K, without spin–orbit coupling. The plasma frequency is Drude's, unscreened. All electrons are taken to have one mean free path λ, which isn't calculated. Correlations that make electrons heavier are left out."], "structure": {"cell": {"a": 4.55, "b": 6.424, "c": 13.623}, "sites": [["Ta", "4g", 0, 0.2414, 0], ["Ta", "8l", 0, 0.2542, 0.3306], ["Mo", "2b", 0, 0.5, 0.5], ["Mo", "4i", 0, 0, 0.1672], ["Mo", "4j", 0.5, 0, 0.3371], ["Pd", "2c", 0.5, 0.5, 0]], "relaxed_in": "r²SCAN", "starting_structure": "a guess, made by putting other elements into another crystal's structure, and relaxing or resizing it with learned potentials"}, "values": {"plasma_frequency_eV": 4.38, "rms_fermi_velocity_1e5_m_per_s": 5.27, "resistivity_times_mean_free_path_1e-16_ohm_m2": 14.4, "lowest_plasma_frequency_eV": 4.11, "highest_plasma_frequency_eV": 4.84, "resistivity_times_mean_free_path_along_best_axis_1e-16_ohm_m2": 12.4, "resistivity_times_mean_free_path_along_worst_axis_1e-16_ohm_m2": 15.8}, "ground_state": {"method": "r²SCAN", "program": "dft", "energy_above_hull_meV_per_atom": 7, "magnetic_order": "none"}, "notes_on_the_results": {"notes": ["The plasma frequency is 4.84 eV along b, 4.16 along c and 4.11 along a, with a root mean square of 4.38. On their own k-mesh, these sums have 0.44 states per eV and atom at the Fermi level.", "The resistivity times λ is 12.4 × 10⁻¹⁶ Ω m² along b, 15.6 along c and 15.8 along a, with a harmonic mean of 14.4."]}, "run_times": {"this_property": ["r²SCAN single point with band energies, 8 runs (12 atoms, 240 k-points): from 9 s (bands at 77 k-points) to 26 s (bands at 320 k-points) on 16 vCPUs (AMD EPYC), summing to 2.7 min.", "BoltzTraP2, band interpolation and Boltzmann transport, 4 runs (12 atoms, 9 bands): from 5 s (77 irreducible k-points) to 12 s (1,178 irreducible k-points) on 4 vCPUs (AMD EPYC), summing to 30 s.", "Together these used 45 vCPU-minutes."]}}